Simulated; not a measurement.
{"series": "Pairs of a vacancy of P with a defect on a site of In in zinc-blende InP, at the charge +1", "what_changes": "the partner", "about": "These values are gathered from the members' own records, and the series may have further members that aren't given here. A pair of members is compared in the methods that have both. The methods disagree on it if two put it in opposite orders, each by more than any stated margin, and it's otherwise too close to tell if one is within that margin. Signs are counted likewise. A percentage is null where the mean size is within the margin. Agreement between methods doesn't show that they're right.", "quantities": [{"quantity": "the relaxation volume with the Fermi level tied to the conduction band's edge, in Å³", "methods_and_checks": ["Plane-wave PAW DFT, from supercells' stresses, with each method on its own lattice. Against measurements, and as a share of their mean size, HSE06 missed the volumes of 12 dopants in Si, Ge, GaAs and diamond by 20% on average, the pressure shifts of 16 levels in Si, Ge, GaAs and InP by 19%, and the traceless dipoles of 6 defects in Si and diamond by 26%, with every clear sign right. Most of those levels' shifts are largely the band's own. No other host was checked, and so no oxide or nitride."], "members": [{"member": "Si on a site of In", "HSE06": -7.6, "DD-r²SCAN": -8.0, "r²SCAN": -8.8}, {"member": "a vacancy of In", "HSE06": 20.2, "DD-r²SCAN": 18.7, "r²SCAN": 16.9}], "agreement": {"margin": 0.7, "all methods": {"on_each_member's_sign": {"agree": 2, "disagree": 0}, "on_each_pair's_order": {"agree": 1, "disagree": 0}}, "DD-r²SCAN against HSE06": {"on_each_member's_sign": {"agree": 2, "disagree": 0}, "on_each_pair's_order": {"agree": 1, "disagree": 0}, "mean_difference": -0.95, "mean_absolute_difference_as_percent_of_the_mean_size": 6.8, "mean_absolute_difference_in_changes_between_members_as_percent_of_their_mean_size": 4.0}, "r²SCAN against HSE06": {"on_each_member's_sign": {"agree": 2, "disagree": 0}, "on_each_pair's_order": {"agree": 1, "disagree": 0}, "mean_difference": -2.25, "mean_absolute_difference_as_percent_of_the_mean_size": 16.2, "mean_absolute_difference_in_changes_between_members_as_percent_of_their_mean_size": 7.6}}}]}